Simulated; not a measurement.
{"material": "P6₃/mmc Ta₂GaC(0001) on P-4m2 Ga₂AsP(112) [zincblende (110)]", "family": "metals on semiconductors and insulators", "design": {"substrate": "Ga2AsP", "film": "Ta2GaC", "fit": 1}, "method": "One abrupt interface between two stoichiometric slabs in vacuum, at 0 K, with the film strained to the substrate. Indices are on the axes of each space group's standard setting. Each crystal was relaxed beforehand in r²SCAN+rVV10 in VASP. The learned potential PET-MAD ranked its faces and endings, and with D3 chose the arrangement, and but for magnetic metals and some other magnets set the film's thinning and inner displacements and each slab's far face, which DFT holds as they are. r²SCAN+rVV10 in our DFT code (PAW, 480 eV, dipole correction) relaxed up to 6 Å on each side of the interface, and the same atoms of each slab alone, for up to three pairs of endings. The values are those of the pair with the highest work of separation less the cost of its two cuts, which is the potential's less what the bare slabs gain in DFT. Band edges are those of the unstrained bulk crystals in HSE06, plus any spin–orbit shift from r²SCAN in VASP, lined up by the atoms' potentials in each slab's middle, and followed to the interface along any field there.", "check_against_measurements": {"summary": "The barriers were compared with published measurements on 249 pairs, whatever face was measured and with a pair's two barriers related by its measured gap, and were 0.45 eV off for electrons and 0.53 for holes (root mean square), with the largest misses on wide gaps. Their differences between two substrates under one metal beat predicting none, though for electrons only narrowly without the gaps of over 5 eV, but those between two metals on one substrate didn't: they were 0.44 eV off against 0.38, though 70% of those measured at 0.2 eV or more had the right sign. The works were compared with those of 62 pairs, mostly from liquid drops on ceramics or glass and then raised by 28% (the median by which the solid metals' calculated surface energies exceed their liquids' measured surface tensions), and were 0.76 J/m² too high on average, most of all on nitrides, SiC and diamond, and their differences were worse than predicting none (1.04 against 0.54 J/m²). The dipole is unchecked. Where two metals' barriers were calculated to differ by 0.65 eV or more, the measured difference was typically a third of that, so a ranking of metals is the calculation's, and may not hold in real contacts. The 25 electron barriers that were calculated at 0.6 eV or less, with 1.5 eV or more for holes, were 0.5 eV too low on average. About a fifth of the library was added after this comparison: most of its magnets, ordered alloys and semimetals, every crystal of over 24 atoms, and those with Pr, Nd or a noble gas. Eleven electron barriers with those metals, seven of them Cr's, were then 0.77 eV off, or 0.43 without Cr on BN, which was 2.2 eV too low. Three more were stopped unfinished.", "properties": {"electron barrier": {"bar": "missed, with an error in a change of substrate of 0.63 eV, against a bar of 0.40 and 1.31 for predicting no change", "least_change_taken_as_resolved": "0.65 eV"}, "hole barrier": {"bar": "missed, with an error in a change of substrate of 0.80 eV, against a bar of 0.40 and 1.71 for predicting no change", "least_change_taken_as_resolved": "0.8 eV"}}, "failed": {"a barrier's change between two metals on one substrate": "an error of 0.44 eV, against a bar of 0.40 and 0.38 for predicting no change", "work of separation": "an error in a change of 1.04 J/m², against a bar of 0.45 and 0.54 for predicting no change"}}, "known_limit": "Against measurements of liquid metals on crystals with a gap, this method's works of separation did worse than predicting no change. They are those of ideal, clean faces, and can be many times the measured ones, above all on diamond, SiC and nitrides.", "warnings": ["Ga₂AsP is a small ordered cell, which stands for a crystal whose mixed atoms are usually disordered. Its gap and band edges may differ from a random one's by a few tenths of an eV.", "Nothing tests how far the two crystals would react in time, or whether this interface could be grown. Other faces, endings or oxygen contents can give very different values."], "caution": "Some of these results are doubtful; see the notes after them.", "substrate": {"formula": "Ga2AsP", "space_group": "P-4m2", "lattice_lengths_A": [3.912, 3.912, 5.561], "face": "(112)", "cells_in_the_ending": 1, "outer_planes_before_relaxing": "Ga₂AsP, Ga₂AsP at 2.0 Å", "on_the_relaxed_bare_face": "each element's outermost atom lies at a depth of 0.0 Å for As, 0.1 Å for P and 0.7 Å for Ga", "hse06_gap_eV": 1.76, "r2scan_rvv10_gap_without_spin_orbit_coupling_eV": 1.45, "spin_orbit_coupling_included": true, "bare_ionisation_energy_eV": 5.39, "bare_electron_affinity_eV": 3.63}, "film": {"formula": "Ta2GaC", "space_group": "P6_3/mmc", "lattice_lengths_A": [3.097, 3.097, 13.534], "face": "(0001)", "cells_in_the_ending": 1, "outer_planes_before_relaxing": "Ta, C at 1.2 Å, Ta at 2.5 Å", "on_the_relaxed_bare_face": "each element's outermost atom lies at a depth of 0.0 Å for Ta, 1.1 Å for C and 4.5 Å for Ga", "note": "The lattice lengths are the unstrained crystal's, and the bare levels the strained film's.", "bare_work_function_eV": 5.01}, "fit": "10 cells of Ta₂GaC(0001) on 2 of Ga₂AsP(112), with [1-100] along [1-10], in 86.8 Å² and 176 atoms; the film is strained by +3.2% and +1.3% in the plane and −2.3% along its normal", "values": {"electron_barrier_eV": 0.73, "hole_barrier_eV": 1.03, "work_of_separation_J_per_m2": 3.17, "shortest_distance_across_A": 2.49, "interface_dipole_eV": 0.65}, "standard_errors": {}, "definitions": {"electron_barrier_eV": "The substrate's conduction edge less the Fermi level.", "hole_barrier_eV": "The Fermi level less the substrate's valence edge.", "work_of_separation_J_per_m2": "The energy to part the interface into two relaxed slabs, with the film still strained.", "shortest_distance_across_A": "The shortest distance between an atom of the substrate and one of the film.", "interface_dipole_eV": "How far joining raises the film's levels against the substrate's, from where a common vacuum level puts them."}, "search": ["the learned potential PET-MAD, with D3's dispersion, relaxed 32 placings of 2 pairs of endings, and has a work of separation of 3.28 J/m² for this one", "Ga₂AsP ends, before relaxing and in one cell of its face, in Ga₂AsP, Ga₂AsP at 2.0 Å", "Ta₂GaC ends, before relaxing and in one cell of its face, in Ta, C at 1.2 Å, Ta at 2.5 Å", "Ga₂AsP's indices are on its ordered cell's axes, and its (112) is the (110) face of its parent zincblende"], "other_endings": [], "bonding": "shortest distance across 2.49 Å (Ta–P, the film's atom first); contacts within 1.17 times their covalent radii and 0.7 Å of both atoms' shortest: Ta–P 6.9 per nm² at 2.49–2.73 Å, Ta–Ga 13.8 per nm² at 2.60–2.87 Å, Ta–As 6.9 per nm² at 2.62–2.76 Å", "structure": {"cell_A": [[5.533, 0.0, 0.0], [0.0, 15.689, 0.0], [0.0, 0.0, 50.4]], "symbols": "Ga As P Ga Ga As P Ga Ga As P Ga Ga As P Ga Ga As P Ga Ga As P Ga Ga As P Ga Ga As P Ga Ga As P Ga Ga As P Ga Ga As P Ga Ga As P Ga Ga As P Ga Ga As P Ga Ga As P Ga Ga As P Ga Ga As P Ga Ga As P Ga Ga As P Ga Ga As P Ga Ga As P Ga Ga As P Ga Ga As P Ga Ga As P Ga Ga Ta C Ta Ga Ta C Ta Ga Ta C Ta Ga Ta C Ta Ga Ta C Ta Ga Ta C Ta Ga Ta C Ta Ga Ta C Ta Ga Ta C Ta Ga Ta C Ta Ga Ta C Ta Ga Ta C Ta Ga Ta C Ta Ga Ta C Ta Ga Ta C Ta Ga Ta C Ta Ga Ta C Ta Ga Ta C Ta Ga Ta C Ta Ga Ta C Ta", "substrate_atoms": 96, "positions_from_the_learned_potential_A": [[1.82, 3.82, 8.3], [2.96, 5.83, 7.63], [2.92, 1.84, 7.75], [1.74, 7.78, 8.34], [4.16, 1.84, 9.77], [5.53, 3.85, 9.86], [5.53, 7.76, 9.9], [4.13, 5.85, 9.8], [1.41, 7.74, 11.82], [2.8, 1.89, 11.81], [2.79, 5.8, 11.8], [1.39, 3.88, 11.86], [4.15, 5.77, 13.75], [0.0, 7.76, 13.78], [5.53, 3.84, 13.78], [4.15, 1.92, 13.82], [1.38, 3.82, 15.71], [2.77, 5.81, 15.74], [2.77, 1.89, 15.74], [1.38, 7.81, 15.78], [4.15, 1.87, 17.67], [5.53, 3.86, 17.7], [0.0, 7.78, 17.7], [4.15, 5.86, 17.74], [1.38, 7.76, 19.63], [2.77, 1.91, 19.67], [2.77, 5.83, 19.67], [1.38, 3.91, 19.7], [4.15, 5.81, 21.59], [0.0, 7.8, 21.63], [5.53, 3.88, 21.63], [4.15, 1.96, 21.66], [1.38, 3.86, 23.55], [2.77, 5.85, 23.59], [2.77, 1.93, 23.59], [1.38, 0.0, 23.62], [4.24, 1.9, 25.4], [0.01, 3.89, 25.6], [5.46, 7.81, 25.56], [4.11, 5.87, 25.6], [1.2, 7.77, 27.53], [2.91, 1.88, 27.37], [2.59, 5.84, 27.46], [1.4, 3.78, 27.59], [3.32, 5.78, 29.61], [0.78, 15.62, 29.66], [0.81, 3.32, 29.84], [3.79, 1.6, 29.54], [1.82, 11.66, 8.3], [2.96, 13.68, 7.63], [2.92, 9.69, 7.75], [1.74, 15.62, 8.34], [4.16, 9.68, 9.77], [5.53, 11.7, 9.86], [5.53, 15.6, 9.9], [4.13, 13.69, 9.8], [1.41, 15.58, 11.82], [2.8, 9.74, 11.81], [2.79, 13.64, 11.8], [1.39, 11.72, 11.86], [4.15, 13.61, 13.75], [0.0, 15.61, 13.78], [5.53, 11.69, 13.78], [4.15, 9.76, 13.82], [1.38, 11.66, 15.71], [2.77, 13.66, 15.74], [2.77, 9.74, 15.74], [1.38, 15.65, 15.78], [4.15, 9.71, 17.67], [5.53, 11.71, 17.7], [0.0, 15.63, 17.7], [4.15, 13.7, 17.74], [1.38, 15.6, 19.63], [2.77, 9.76, 19.67], [2.77, 13.68, 19.67], [1.38, 11.75, 19.7], [4.15, 13.65, 21.59], [0.0, 15.65, 21.63], [5.53, 11.73, 21.63], [4.15, 9.8, 21.66], [1.38, 11.7, 23.55], [2.77, 13.7, 23.59], [2.77, 9.78, 23.59], [1.38, 7.85, 23.62], [4.12, 9.74, 25.52], [0.0, 11.73, 25.59], [0.02, 15.65, 25.52], [4.23, 13.73, 25.49], [1.48, 15.62, 27.33], [2.61, 9.79, 27.44], [2.88, 13.75, 27.38], [1.4, 11.91, 27.57], [3.71, 13.94, 29.52], [5.44, 7.78, 29.69], [0.83, 12.24, 29.83], [3.4, 9.93, 29.63], [0.86, 6.19, 42.77], [1.8, 7.76, 40.68], [2.72, 6.19, 39.48], [0.88, 6.19, 38.26], [1.82, 7.76, 36.15], [0.91, 6.17, 34.1], [2.76, 6.23, 32.93], [1.78, 7.76, 31.67], [0.86, 9.33, 42.77], [1.8, 10.9, 40.68], [2.72, 9.33, 39.48], [0.88, 9.33, 38.26], [1.82, 10.9, 36.15], [0.91, 9.36, 34.09], [2.75, 9.3, 32.93], [1.8, 10.84, 31.67], [3.63, 7.76, 42.77], [4.56, 9.33, 40.68], [5.49, 7.76, 39.48], [3.65, 7.76, 38.26], [4.59, 9.33, 36.15], [3.66, 7.77, 34.11], [0.01, 7.76, 32.98], [4.59, 9.26, 31.76], [0.86, 12.46, 42.77], [1.8, 14.04, 40.68], [2.72, 12.47, 39.48], [0.88, 12.47, 38.26], [1.82, 14.03, 36.15], [0.86, 12.5, 34.01], [2.7, 12.44, 32.78], [1.75, 13.99, 31.52], [3.63, 10.89, 42.77], [4.56, 12.47, 40.68], [5.49, 10.9, 39.48], [3.65, 10.9, 38.26], [4.59, 12.47, 36.15], [3.65, 10.94, 34.05], [5.5, 10.89, 32.85], [4.57, 12.37, 31.56], [0.86, 15.6, 42.77], [1.8, 1.48, 40.68], [2.72, 15.6, 39.48], [0.88, 15.61, 38.26], [1.82, 1.48, 36.15], [0.85, 15.61, 33.94], [2.67, 15.61, 32.73], [1.76, 1.56, 31.52], [3.63, 14.03, 42.77], [4.56, 15.6, 40.68], [5.49, 14.03, 39.48], [3.65, 14.04, 38.26], [4.59, 15.6, 36.15], [3.61, 14.04, 33.95], [5.44, 14.01, 32.72], [4.51, 15.6, 31.54], [0.86, 3.05, 42.77], [1.8, 4.62, 40.68], [2.72, 3.05, 39.48], [0.88, 3.05, 38.26], [1.82, 4.62, 36.15], [0.87, 3.03, 34.02], [2.7, 3.08, 32.79], [1.81, 4.69, 31.67], [3.63, 1.48, 42.77], [4.56, 3.05, 40.68], [5.49, 1.48, 39.48], [3.65, 1.49, 38.26], [4.59, 3.05, 36.15], [3.61, 1.48, 33.96], [5.45, 1.51, 32.72], [4.58, 3.15, 31.6], [3.63, 4.62, 42.77], [4.56, 6.19, 40.68], [5.49, 4.62, 39.48], [3.65, 4.62, 38.26], [4.59, 6.19, 36.15], [3.65, 4.6, 34.05], [5.51, 4.64, 32.86], [4.59, 6.25, 31.74]], "relaxed_positions_A": [[1.82, 3.82, 8.3], [2.96, 5.83, 7.63], [2.92, 1.84, 7.75], [1.74, 7.78, 8.34], [4.16, 1.84, 9.77], [5.53, 3.85, 9.86], [5.53, 7.76, 9.9], [4.13, 5.85, 9.8], [1.41, 7.74, 11.82], [2.8, 1.89, 11.81], [2.79, 5.8, 11.8], [1.39, 3.88, 11.86], [4.15, 5.77, 13.75], [0.0, 7.76, 13.78], [5.53, 3.84, 13.78], [4.15, 1.92, 13.82], [1.38, 3.82, 15.71], [2.77, 5.81, 15.74], [2.77, 1.89, 15.74], [1.38, 7.81, 15.78], [4.15, 1.87, 17.67], [5.53, 3.86, 17.7], [0.0, 7.78, 17.7], [4.15, 5.86, 17.74], [1.38, 7.76, 19.63], [2.77, 1.91, 19.67], [2.77, 5.83, 19.67], [1.38, 3.91, 19.7], [4.15, 5.81, 21.59], [0.0, 7.8, 21.63], [5.53, 3.88, 21.63], [4.15, 1.96, 21.66], [1.38, 3.86, 23.55], [2.77, 5.85, 23.59], [2.77, 1.93, 23.59], [1.38, 0.0, 23.62], [4.23, 1.9, 25.43], [0.03, 3.89, 25.61], [5.41, 7.81, 25.48], [4.1, 5.86, 25.61], [1.12, 7.78, 27.44], [2.93, 1.89, 27.43], [2.58, 5.89, 27.46], [1.45, 3.81, 27.63], [3.14, 6.2, 29.67], [0.9, 15.63, 29.74], [0.82, 3.42, 29.89], [3.79, 1.58, 29.65], [1.82, 11.66, 8.3], [2.96, 13.68, 7.63], [2.92, 9.69, 7.75], [1.74, 15.62, 8.34], [4.16, 9.68, 9.77], [5.53, 11.7, 9.86], [5.53, 15.6, 9.9], [4.13, 13.69, 9.8], [1.41, 15.58, 11.82], [2.8, 9.74, 11.81], [2.79, 13.64, 11.8], [1.39, 11.72, 11.86], [4.15, 13.61, 13.75], [0.0, 15.61, 13.78], [5.53, 11.69, 13.78], [4.15, 9.76, 13.82], [1.38, 11.66, 15.71], [2.77, 13.66, 15.74], [2.77, 9.74, 15.74], [1.38, 15.65, 15.78], [4.15, 9.71, 17.67], [5.53, 11.71, 17.7], [0.0, 15.63, 17.7], [4.15, 13.7, 17.74], [1.38, 15.6, 19.63], [2.77, 9.76, 19.67], [2.77, 13.68, 19.67], [1.38, 11.75, 19.7], [4.15, 13.65, 21.59], [0.0, 15.65, 21.63], [5.53, 11.73, 21.63], [4.15, 9.8, 21.66], [1.38, 11.7, 23.55], [2.77, 13.7, 23.59], [2.77, 9.78, 23.59], [1.38, 7.85, 23.62], [4.11, 9.76, 25.53], [0.03, 11.73, 25.61], [0.04, 15.66, 25.53], [4.23, 13.73, 25.51], [1.51, 15.63, 27.36], [2.59, 9.74, 27.43], [2.92, 13.75, 27.43], [1.46, 11.89, 27.62], [3.72, 13.99, 29.62], [5.5, 7.78, 29.68], [0.83, 12.17, 29.89], [3.17, 9.41, 29.69], [0.95, 6.21, 42.86], [1.89, 7.78, 40.76], [2.81, 6.21, 39.56], [0.97, 6.22, 38.34], [1.91, 7.78, 36.23], [1.01, 6.22, 34.14], [2.86, 6.25, 32.95], [1.87, 7.79, 31.68], [0.95, 9.35, 42.86], [1.89, 10.92, 40.76], [2.81, 9.35, 39.56], [0.97, 9.35, 38.34], [1.91, 10.92, 36.23], [1.01, 9.35, 34.14], [2.86, 9.33, 32.96], [1.91, 10.87, 31.74], [3.72, 7.78, 42.86], [4.65, 9.35, 40.76], [5.58, 7.78, 39.56], [3.74, 7.79, 38.34], [4.68, 9.35, 36.23], [3.75, 7.78, 34.17], [0.08, 7.78, 32.99], [4.69, 9.31, 31.79], [0.95, 12.49, 42.86], [1.89, 14.06, 40.76], [2.81, 12.49, 39.56], [0.97, 12.49, 38.34], [1.91, 14.06, 36.23], [0.97, 12.5, 34.11], [2.8, 12.47, 32.87], [1.83, 14.01, 31.62], [3.72, 10.92, 42.86], [4.65, 12.49, 40.76], [5.58, 10.92, 39.56], [3.74, 10.92, 38.34], [4.68, 12.49, 36.23], [3.75, 10.94, 34.14], [5.6, 10.9, 32.94], [4.68, 12.43, 31.7], [0.95, 15.63, 42.86], [1.89, 1.51, 40.76], [2.81, 15.63, 39.56], [0.97, 15.63, 38.34], [1.91, 1.51, 36.23], [0.94, 15.63, 34.05], [2.77, 15.63, 32.82], [1.84, 1.57, 31.62], [3.72, 14.06, 42.86], [4.65, 15.63, 40.76], [5.58, 14.06, 39.56], [3.74, 14.06, 38.34], [4.68, 15.63, 36.23], [3.71, 14.07, 34.06], [5.55, 14.04, 32.85], [4.63, 15.63, 31.65], [0.95, 3.08, 42.86], [1.89, 4.65, 40.76], [2.81, 3.08, 39.56], [0.97, 3.08, 38.34], [1.91, 4.65, 36.23], [0.97, 3.06, 34.11], [2.8, 3.1, 32.88], [1.91, 4.7, 31.74], [3.72, 1.51, 42.86], [4.65, 3.08, 40.76], [5.58, 1.51, 39.56], [3.74, 1.51, 38.34], [4.68, 3.08, 36.23], [3.71, 1.5, 34.06], [5.55, 1.52, 32.85], [4.68, 3.14, 31.72], [3.72, 4.64, 42.86], [4.65, 6.22, 40.76], [5.58, 4.65, 39.56], [3.74, 4.65, 38.34], [4.68, 6.21, 36.23], [3.75, 4.63, 34.14], [5.6, 4.67, 32.94], [4.69, 6.26, 31.78]], "largest_force_eV_per_A": 0.058}, "notes_on_the_results": {"warnings": ["The crystals have begun to react or mix, and the values include that. These atoms have lost at least half of their shortest bonds to their own crystal, and are bonded to the other: 2 P of Ga₂AsP (from Ga to Ta), 1 Ga of Ga₂AsP (from As to Ta) and 1 Ga of Ga₂AsP (from P to Ta)."]}, "run_times": ["structure search with the learned potential PET-MAD and D3 (176 atoms): 257 s on 16 vCPUs (AMD EPYC).", "r²SCAN+rVV10 potentials and edges of a bulk crystal in our DFT code (4 atoms): 7 s on 16 vCPUs (Intel Xeon).", "HSE06 band edges of a bulk crystal in our DFT code (4 atoms): 6 s on 16 vCPUs (AMD EPYC).", "r²SCAN+rVV10 relaxation of a slab in our DFT code, 3 runs (80 to 176 atoms): 137 to 2,564 s each on 16 vCPUs (AMD EPYC).", "r²SCAN+rVV10 single point of a slab in our DFT code (176 atoms): 207 s on 60 vCPUs (Intel Xeon).", "r²SCAN+rVV10 single point of a slab in our DFT code, 2 runs (80 to 96 atoms): 70 to 149 s each on 16 vCPUs (AMD EPYC, Intel Xeon)."]}